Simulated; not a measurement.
{"series": "Interstitials at the intrinsic stacking fault on (1 1 1) in zinc-blende ZnSe", "what_changes": "the guest", "about": "These values are gathered from the members' own records, and the series may have further members that aren't given here. A pair of members is compared in the methods that have both. The methods disagree on it if two put it in opposite orders, each by more than any stated margin, and it's otherwise too close to tell if one is within that margin. Signs are counted likewise. A percentage is null where the mean size is within the margin. Agreement between methods doesn't show that they're right.", "quantities": [{"quantity": "the segregation energy on the lowest site found in the fault's own layers, in eV", "methods_and_checks": [{"for": ["interstitial H, at a charge of +1", "interstitial Li, at a charge of +1", "interstitial Na, at a charge of +1", "interstitial Cu, at a charge of +1"], "about": "Each energy is against a site far from the fault, and is negative where the fault binds the guest. The fault is polar: in r²SCAN an electron's potential energy steps by +0.013 eV across it, as the height rises towards the cation face. So a positive guest lies 0.013 eV higher anywhere below the fault, until free carriers screen the step. Its energies are shifted to count from the crystal on the other side, with the repeated cell's own field taken out. Every method takes r²SCAN's step, so they agree more than they otherwise would. r²SCAN relaxed a member in our DFT code, with plane waves and PAW, and any other functional is a single point on that structure, scaled to its own volume but for HSE06 and TASK. No segregation energy has been checked against a measurement."}, {"for": ["interstitial He, neutral"], "about": "Each energy is against a site far from the fault, and is negative where the fault binds the guest. r²SCAN relaxed a member in our DFT code, with plane waves and PAW, and any other functional is a single point on that structure, scaled to its own volume but for HSE06 and TASK. No segregation energy has been checked against a measurement."}], "members": [{"member": "interstitial H, at a charge of +1", "r2SCAN": -0.048, "HSE06": -0.058, "PBEsol": -0.048}, {"member": "interstitial He, neutral", "r2SCAN": -0.14, "HSE06": -0.14, "PBEsol": -0.142}, {"member": "interstitial Li, at a charge of +1", "r2SCAN": 0.01, "HSE06": 0.022, "PBEsol": -0.04, "r2SCAN in VASP": 0.018}, {"member": "interstitial Na, at a charge of +1", "r2SCAN": -0.327, "HSE06": -0.329, "PBEsol": -0.324}, {"member": "interstitial Cu, at a charge of +1", "r2SCAN": 0.006, "HSE06": 0.112, "PBEsol": 0.034}], "agreement": {"margin": 0.01, "all methods": {"on_each_member's_sign": {"agree": 3, "disagree": 1, "too_close_to_tell": 1}, "on_each_pair's_order": {"agree": 8, "disagree": 0, "too_close_to_tell": 2}}, "HSE06 against r2SCAN": {"on_each_member's_sign": {"agree": 3, "disagree": 0, "too_close_to_tell": 2}, "on_each_pair's_order": {"agree": 9, "disagree": 0, "too_close_to_tell": 1}, "mean_difference": 0.0212, "mean_absolute_difference_as_percent_of_the_mean_size": 24.5, "mean_absolute_difference_in_changes_between_members_as_percent_of_their_mean_size": 30.0}, "PBEsol against r2SCAN": {"on_each_member's_sign": {"agree": 3, "disagree": 0, "too_close_to_tell": 2}, "on_each_pair's_order": {"agree": 8, "disagree": 0, "too_close_to_tell": 2}, "mean_difference": -0.0042, "mean_absolute_difference_as_percent_of_the_mean_size": 15.6, "mean_absolute_difference_in_changes_between_members_as_percent_of_their_mean_size": 19.6}}}]}